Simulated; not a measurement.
{"reaction": "Ir(C2H4)(acac) + CH4 → IrH(C2H4)(acac)(CH3)", "what": "Oxidative addition in the gas: the metal inserts into the C–H bond of CH4.", "abbreviations": {"acac": "acetylacetonate, C5H7O2"}, "about": "One reaction of two uncharged molecules in the gas. The first is a precursor for atomic layer or chemical vapour deposition, a fragment of one or the product of its earlier exchanges, and the other a co-reactant, etchant, by-product or radical that it may meet. Such reactions run where doses overlap, and are only analogues of those on a surface. The reaction was listed by rule, so the same pair may react faster in another way, and its molecules may never have been made. Each is taken as a monomer, though some, such as BH3 and many of Al's, dimerise. Formulas show which atoms are joined, and no multiple bonds.", "method": {"program": "PySCF 2.15.1, in Gaussian basis sets with density fitting. Elements beyond Kr have scalar-relativistic core potentials, and lighter ones no relativity.", "search": "The learned potential OrbMol-v2 searched each molecule's shapes, conformers and spins. It sought the path from random guesses with the bonds half made, and by drawing the free molecules together, and followed each saddle down on both sides. Isomers of one complex are taken to interconvert freely.", "structures": "The lowest few forms of each molecule and the lowest path's saddles were relaxed in ωB97X-D3(BJ), in def2-TZVP with def2-SVP on C and H. So were that path's intermediates, and the reactants' complex and the deepest one where the potential binds them by over 34 kJ/mol, in one whole spin. That functional also gave the harmonic vibrations (by finite differences), the dipoles, the Mayer bond orders and the Hirshfeld charges, whose free atoms are spherical, spin-restricted Hartree–Fock ones.", "energies": "Single points on those structures in def2-TZVPD, with no counterpoise correction. ωB97M-V is the main method, and each molecule has the spin that is lowest in it. Open shells are unrestricted, and so is a singlet saddle, pair's complex or molecule with a partly filled d shell, where ωB97X-D3(BJ) finds that lower. Those states were tested for stability only in that functional, from which the others start. The d⁰ molecules of Cr, Ru and Os were tested too, unless a doubt says otherwise, but are taken as open shells only where all four functionals prefer that by 8 kJ/mol or more, since exact exchange favours it. Other singlet molecules are restricted and untested. r²SCAN has no exact exchange, and usually puts barriers too low. Spin–orbit coupling is left out, but for the levels of free O, OH and halogen atoms, which are from separate first-order PBE0 runs in our DFT code.", "thermal_terms": "Ideal gases at 1 bar, of rigid rotors with unscaled harmonic vibrations, each in one conformer. The entropy of modes under about 100 cm⁻¹ is damped by Grimme's formula. All the methods share these terms.", "rates": "Transition-state theory from the free reactants over each saddle, with Eckart's tunnelling. That is in series with their meeting, as hard spheres 5 Å across, and with the products' parting, by detailed balance with such a meeting (or for a single product, with its falling apart at kT/h). They're forward rates, in the limit of high pressure, with any complex in a steady state. An error of 10 kJ/mol changes one eightfold at 300 °C. The shared entropies' error can be tenfold too, and isn't in the spread."}, "known_errors": ["Against measurements on small molecules, ωB97M-V missed three of our five marks. Its reaction enthalpies are off by 7 kJ/mol on average (8%) in 27 cases with no transition metal, which passed, and by 20 (24%) in 14 with one, which missed. Its 16 rates of abstraction are off threefold on average, which passed. Its 12 other rates are off twentyfold, and their changes between like cases by 106%, which missed. The worst are its only two of transition metals: Ti(NMe2)4 with NH3 is ten million times too slow, for no known reason, and Fe(CO)4 with H2, which changes spin, 20,000 times too fast. Its 20 activation energies are off by 7 kJ/mol (42%), which missed. In that order CCSD(T), which lacks that Ti case, is off by 6%, 16%, elevenfold, eightfold and 21%. Four more cases have no calculated rate. Nearly all the rates are of silanes and germanes, and none is of Mo, W, Ru, Rh or Ir, nor of an exchange between centres, a silylation, an addition to an oxo or a transfer of O.", "In 47 random cases with a rate, most of them small, a separate search from other random starts gave one over ten times higher in 1 (2%), by 300,000 times, and over ten times lower in 2.", "DFT refines only the potential's lowest saddle for a stage, unless that fails. "], "molecules": {"Ir(C2H4)(acac)": {"spin": "singlet", "charges_e": ["Ir +0.18"], "dipole_D": 2.6, "symmetry_number": 1}, "CH4": {"spin": "singlet", "reacting_bonds": ["C–H 1.10 Å, order 1.00"], "dipole_D": 0.0, "symmetry_number": 12}, "IrH(C2H4)(acac)(CH3)": {"spin": "singlet", "reacting_bonds": ["Ir–C 2.06 Å, order 0.99", "Ir–H 1.52 Å, order 0.94"], "charges_e": ["Ir +0.27"], "dipole_D": 2.9, "symmetry_number": 1}}, "the_parted_bond_in_the_product": "C–H 2.19 Å, order 0.06", "reaction_enthalpy_at_298_K_kJ_mol": {"ωB97M-V": -91.6, "PW6B95-D3(BJ)": -81.7, "PBE0-D3(BJ)": -96.3, "r²SCAN-D4": -105.3, "range": "23.6 kJ/mol, 25% of their mean size", "signs": "agree"}, "of_which_zero_point_kJ_mol": 3.7, "reaction_entropy_at_298_K_J_mol_K": -131.7, "ωB97M-V_reaction_free_energy_at_1_bar_kJ_mol": {"100 °C": -42.3, "200 °C": -29.0, "300 °C": -16.0, "400 °C": -3.2}, "paths": [{"whole_spin": "singlet", "tries": 208, "path": "The lowest found. A lower one may exist.", "stages": [{"no_barrier": "On the potential the free reactants can fall together into an intermediate with both the old and the new bonds with no barrier. ωB97X-D3(BJ) single points at 17 places on that approach, from +5 to -82 kJ/mol over those molecules in their lowest spins, show none over 4 kJ/mol, though one between two of them wouldn't show, and that functional and basis tend to bind more than ωB97M-V does."}, {"saddle_between": "an intermediate with both the old and the new bonds and the product, by descents on the potential, whose saddle is like this one", "imaginary_mode_cm-1": "556i", "enthalpy_over_the_free_reactants_at_298_K_kJ_mol": {"ωB97M-V": -73.2, "PW6B95-D3(BJ)": -66.5, "PBE0-D3(BJ)": -81.3, "r²SCAN-D4": -85.6, "range": "19.1 kJ/mol, 25% of their mean size", "signs": "agree"}, "of_which_zero_point_kJ_mol": 1.8, "entropy_at_298_K_J_mol_K": -144.5, "parting": ["C–H 1.40 Å, order 0.41"], "forming": ["Ir–C 2.16 Å, order 0.64", "Ir–H 1.59 Å, order 0.62"], "charge_on_the_first_reactants_atoms_e": -0.05, "structure_Å": "Ir 0.00 0.00 0.00; C -0.14 2.06 -0.38; H -1.20 2.34 -0.46; H 0.44 2.68 0.31; C 0.49 1.41 -1.46; H -0.08 1.21 -2.38; H 1.57 1.53 -1.62; C -1.16 -3.83 1.65; H -0.99 -3.57 2.71; H -0.28 -4.42 1.32; H -2.06 -4.45 1.56; C -1.23 -2.57 0.84; O -0.21 -1.81 0.94; C -2.37 -2.32 0.05; H -3.16 -3.08 0.07; C -2.60 -1.20 -0.77; C -3.88 -1.10 -1.56; H -4.53 -1.98 -1.42; H -4.42 -0.19 -1.26; H -3.63 -1.00 -2.63; O -1.81 -0.21 -0.92; C 2.10 -0.10 0.52; H 2.70 0.81 0.59; H 0.99 0.47 1.15; H 2.36 -0.77 1.35; H 2.37 -0.61 -0.43"}], "lowest_complexes_found": [{"what": "an intermediate with both the old and the new bonds", "enthalpy_over_the_free_reactants_at_298_K_kJ_mol": {"ωB97M-V": -73.9, "PW6B95-D3(BJ)": -68.5, "PBE0-D3(BJ)": -77.7, "r²SCAN-D4": -78.7, "range": "10.2 kJ/mol, 14% of their mean size", "signs": "agree"}, "entropy_at_298_K_J_mol_K": -136.8, "parting": ["C–H 1.18 Å, order 0.72"], "forming": ["Ir–C 2.35 Å, order 0.34", "Ir–H 1.75 Å, order 0.32"], "charge_on_the_first_reactants_atoms_e": -0.11}]}], "rates": {"°C": [100, 200, 300, 400], "log10_rate_constant_cm3_per_molecule_and_s": {"ωB97M-V": [-9.2, -9.2, -9.2, -9.1], "PW6B95-D3(BJ)": [-9.2, -9.2, -9.2, -9.2], "PBE0-D3(BJ)": [-9.2, -9.2, -9.2, -9.1], "r²SCAN-D4": [-9.2, -9.2, -9.2, -9.1], "range": [0.0, 0.0, 0.0, 0.1]}, "ωB97M-V_log10_chance_per_collision": [0.0, 0.0, 0.0, 0.0], "ωB97M-V_limited_at_300_°C_by": "the reactants' meeting, so this is only a ceiling, and the need to line up can make the real rate far lower", "ωB97M-V_tunnelling_factor_at_the_highest_saddle": [1.0, 1.0, 1.0, 1.0]}, "doubts": ["A single product has to lose its energy in collisions, so at a reactor's low pressure the rate can be far lower, or the product may fall apart in another way.", "Some of these results are doubtful; see the notes after them."], "notes_on_the_results": {"doubts": ["Its highest saddle lies below the free reactants in electronic energy, where transition-state theory overstates the rate."]}, "run_times": ["search over shapes, conformers and spins, with the learned potential OrbMol-v2, 2 runs (5 to 21 atoms): 9 to 54 s each on 4 vCPUs (Intel Xeon).", "ωB97X-D3(BJ) relaxations and vibrations, and single points in four functionals, in PySCF, 2 runs (21 to 26 atoms): 3,774 to 8,063 s each on 8 vCPUs (AMD EPYC).", "ωB97X-D3(BJ) relaxations and vibrations, and single points in four functionals, in PySCF (5 atoms): 15 s on 4 vCPUs (AMD EPYC).", "search over shapes, conformers and spins, with the learned potential OrbMol-v2 (26 atoms): 165 s on 16 vCPUs (AMD EPYC).", "search for a reaction's path, with the learned potential OrbMol-v2, 2 runs (26 atoms): 876 to 984 s each on 16 vCPUs (AMD EPYC).", "ωB97X-D3(BJ) single points along a path, in PySCF (26 atoms): 1,041 s on 8 vCPUs (Intel Xeon).", "ωB97X-D3(BJ) saddle search and vibrations, and single points in four functionals, in PySCF (26 atoms): 2,616 s on 8 vCPUs (AMD EPYC).", "ωB97X-D3(BJ) relaxation of a complex, its vibrations, and single points in four functionals, in PySCF (26 atoms): 3,253 s on 8 vCPUs (AMD EPYC)."]}